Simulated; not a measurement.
{"material": "P2₁/c La₂SiO₅(10-1) on P-3m1 Nd₂O₂Se(01-11)", "family": "junctions of semiconductors and insulators", "design": {"substrate": "Nd2O2Se", "film": "La2SiO5", "fit": 1}, "method": "One abrupt interface between two stoichiometric slabs in vacuum, at 0 K, with the film strained to the substrate. Indices are on the axes of each space group's standard setting. Each crystal was relaxed beforehand in r²SCAN+rVV10 in VASP. The learned potential PET-MAD ranked its faces and endings, and with D3 chose the arrangement, and but for magnetic metals and some other magnets set the film's thinning and inner displacements and each slab's far face, which DFT holds as they are. r²SCAN+rVV10 in our DFT code (PAW, 480 eV, dipole correction) relaxed up to 6 Å on each side of the interface, and the same atoms of each slab alone, for up to three pairs of endings. The values are those of the pair with the highest work of separation less the cost of its two cuts, which is the potential's less what the bare slabs gain in DFT. Band edges are those of the unstrained bulk crystals in HSE06, plus any spin–orbit shift from r²SCAN in VASP, lined up by the atoms' potentials in each slab's middle, and followed to the interface along any field there.", "check_against_measurements": {"summary": "The valence offsets were compared with published measurements on 103 pairs, whatever face was measured, and the conduction offsets on 40, many of them derived from measured gaps. They were 0.91 and 0.93 eV off (root mean square). Half of the valence offsets were within 0.38 eV, but 19 missed by over 1 eV, and the worst by 3.9 eV. Sorted afterwards, those with a face that is said to be made neutral by a partly filled plane, or with a warning of a field, did no better than predicting no change, and those with a gap of over 6 eV were about 1.2 eV off. The work and the dipole are unchecked. About a fifth of the library was added after this comparison: most of its magnets, ordered alloys and semimetals, every crystal of over 24 atoms, and those with Pr, Nd or a noble gas.", "properties": {"valence offset": {"bar": "missed, with a mean error in a change of 0.92 eV, against a bar of 0.35 and 1.76 for predicting no change", "least_change_taken_as_resolved": "0.95 eV"}, "conduction offset": {"bar": "missed, with a mean error in a change of 0.70 eV, against a bar of 0.35 and 1.42 for predicting no change", "least_change_taken_as_resolved": "0.95 eV"}}}, "warnings": ["The 4f electrons of Nd are held in the core, as for a trivalent atom, by pslibrary's PAW files with an added f projector that was set by agreement with VASP.", "In real Nd₂O₂Se, 4f levels can lie inside this gap, which may then be narrower, and neither code has them.", "Only those faces of La₂SiO₅ that have small cells were tried, so it may have one of lower energy.", "Nothing tests how far the two crystals would react in time, or whether this interface could be grown. Other faces, endings or oxygen contents can give very different values."], "caution": "Some of these results are doubtful; see the notes after them.", "substrate": {"formula": "Nd2O2Se", "space_group": "P-3m1", "lattice_lengths_A": [3.991, 3.991, 7.023], "face": "(01-11)", "cells_in_the_ending": 1, "outer_planes_before_relaxing": "O, Nd₂Se at 0.9 Å, O at 1.8 Å", "on_the_relaxed_bare_face": "each element's outermost atom lies at a depth of 0.0 Å for O, 0.5 Å for Se and 0.6 Å for Nd", "hse06_gap_eV": 2.98, "r2scan_rvv10_gap_without_spin_orbit_coupling_eV": 2.46, "spin_orbit_coupling_included": true, "bare_ionisation_energy_eV": 5.22, "bare_electron_affinity_eV": 2.24}, "film": {"formula": "La2SiO5", "space_group": "P2_1/c", "lattice_lengths_A": [9.279, 7.502, 7.012], "face": "(10-1)", "cells_in_the_ending": 1, "outer_planes_before_relaxing": "O₂, O₃ at 0.4 Å, La₂Si at 1.0 Å, La₂Si at 1.3 Å", "on_the_relaxed_bare_face": "each element's outermost atom lies at a depth of 0.0 Å for O, 0.8 Å for La and 1.0 Å for Si", "note": "The lattice lengths are the unstrained crystal's, and the bare levels the strained film's.", "hse06_gap_eV": 6.24, "r2scan_rvv10_gap_without_spin_orbit_coupling_eV": 5.07, "spin_orbit_coupling_included": true, "bare_ionisation_energy_eV": 6.87, "bare_electron_affinity_eV": 0.63}, "fit": "2 cells of La₂SiO₅(10-1) on 5 of Nd₂O₂Se(01-11), with [111] along [5-1-4-3], in 156.2 Å² and 342 atoms; the film is strained by +4.3% and +3.0% in the plane and −2.4% along its normal", "values": {"valence_offset_eV": -1.93, "conduction_offset_eV": 1.33, "work_of_separation_J_per_m2": 0.92, "shortest_distance_across_A": 2.39, "interface_dipole_eV": -0.28, "alignment": "straddling (type I), with the lower conduction edge in Nd₂O₂Se and the higher valence edge in Nd₂O₂Se"}, "standard_errors": {}, "definitions": {"valence_offset_eV": "The film's valence edge less the substrate's.", "conduction_offset_eV": "The film's conduction edge less the substrate's.", "work_of_separation_J_per_m2": "The energy to part the interface into two relaxed slabs, with the film still strained.", "shortest_distance_across_A": "The shortest distance between an atom of the substrate and one of the film.", "interface_dipole_eV": "How far joining raises the film's levels against the substrate's, from where a common vacuum level puts them."}, "search": ["the learned potential PET-MAD, with D3's dispersion, relaxed 32 placings, and has a work of separation of 0.89 J/m² for this one", "Nd₂O₂Se ends, before relaxing and in one cell of its face, in O, Nd₂Se at 0.9 Å, O at 1.8 Å", "La₂SiO₅ ends, before relaxing and in one cell of its face, in O₂, O₃ at 0.4 Å, La₂Si at 1.0 Å, La₂Si at 1.3 Å", "the potential has no spin, and was given La in place of Nd"], "other_endings": [], "bonding": "shortest distance across 2.39 Å (O–Nd, the film's atom first); contacts within 1.17 times their covalent radii and 0.7 Å of both atoms' shortest: O–Nd 6.4 per nm² at 2.39–2.71 Å, La–O 2.6 per nm² at 2.51–2.71 Å, La–Se 2.6 per nm² at 3.07–3.22 Å, Si–Nd 1.3 per nm² at 3.16–3.25 Å, La–Nd 0.6 per nm² at 3.71 Å", "structure": {"cell_A": [[-9.976, -7.827, 0.0], [9.976, -7.827, 0.0], [0.0, 0.0, 50.4]], "symbols": "O Nd Se Nd O O Nd Se Nd O O Nd Se Nd O O Nd Se Nd O O Nd Se Nd O O Nd Se Nd O O Nd Se Nd O O Nd Se Nd O O Nd Se Nd O O Nd Se Nd O O Nd Se Nd O O Nd Se Nd O O Nd Se Nd O O Nd Se Nd O O Nd Se Nd O O Nd Se Nd O O Nd Se Nd O O Nd Se Nd O O Nd Se Nd O O Nd Se Nd O O Nd Se Nd O O Nd Se Nd O O Nd Se Nd O O Nd Se Nd O O Nd Se Nd O O Nd Se Nd O O Nd Se Nd O O Nd Se Nd O O Nd Se Nd O O Nd Se Nd O O O O O O La La Si Si La La O O O O O O O O O O La La Si Si La La O O O O O O O O O O La La Si Si La La O O O O O O O O O O La La Si Si La La O O O O O O O O O O La La Si Si La La O O O O O O O O O O La La Si Si La La O O O O O O O O O O La La Si Si La La O O O O O O O O O O La La Si Si La La O O O O O O O O O O La La Si Si La La O O O O O O O O O O La La Si Si La La O O O O O O O O O O La La Si Si La La O O O O O O O O O O La La Si Si La La O O O O O", "substrate_atoms": 150, "positions_from_the_learned_potential_A": [[-2.0, -4.56, 7.02], [-4.0, -5.63, 7.59], [5.98, -8.03, 7.54], [-2.0, -2.49, 7.99], [-3.99, -3.52, 8.78], [-3.99, -6.14, 9.97], [-2.0, -7.21, 10.75], [-2.0, -1.69, 10.92], [-3.99, -4.02, 11.1], [-2.0, -5.1, 11.89], [-2.0, -7.7, 13.18], [7.98, -8.75, 13.94], [-3.99, -3.25, 14.08], [-2.0, -5.58, 14.22], [-3.99, -6.63, 14.99], [7.98, -9.23, 16.28], [5.99, -10.28, 17.04], [-2.0, -4.78, 17.18], [-3.99, -7.1, 17.32], [5.99, -8.15, 18.09], [5.99, -10.71, 19.41], [-2.02, -3.97, 20.19], [-3.98, -6.32, 20.36], [5.96, -8.59, 20.51], [-2.02, -1.82, 21.28], [-2.15, -4.44, 22.56], [-3.97, -5.62, 23.43], [-5.91, -7.85, 23.55], [-2.22, -2.3, 23.69], [-4.27, -3.64, 24.62], [1.99, -4.56, 7.02], [-0.01, -5.63, 7.59], [-0.0, -0.2, 7.54], [1.99, -2.49, 7.99], [-0.0, -3.52, 8.78], [-0.0, -6.14, 9.97], [1.99, -7.21, 10.75], [1.99, -1.69, 10.92], [-0.0, -4.02, 11.1], [2.0, -5.1, 11.89], [2.0, -7.7, 13.18], [-7.98, -8.75, 13.94], [0.0, -3.25, 14.08], [2.0, -5.58, 14.22], [0.0, -6.63, 14.99], [-7.98, -9.23, 16.28], [0.0, -2.45, 17.04], [2.0, -4.78, 17.18], [-0.0, -7.1, 17.32], [0.0, -0.32, 18.09], [-0.0, -2.88, 19.45], [1.98, -3.94, 20.26], [-0.0, -6.27, 20.39], [-0.01, -0.78, 20.55], [1.99, -1.83, 21.37], [1.97, -4.41, 22.67], [-0.15, -5.38, 23.38], [-1.87, -7.9, 23.65], [1.96, -2.35, 23.87], [-0.22, -3.22, 24.25], [3.99, -12.38, 7.02], [1.99, -13.46, 7.59], [1.99, -8.03, 7.54], [3.99, -10.32, 7.99], [1.99, -11.34, 8.78], [1.99, -13.97, 9.97], [-5.99, -7.21, 10.75], [3.99, -9.52, 10.92], [1.99, -11.85, 11.1], [-5.99, -5.1, 11.89], [-5.99, -7.7, 13.18], [3.99, -8.75, 13.94], [2.0, -11.08, 14.08], [-5.99, -5.58, 14.22], [-7.98, -6.63, 14.99], [3.99, -9.23, 16.28], [2.0, -10.28, 17.04], [-5.99, -4.78, 17.18], [-7.98, -7.1, 17.32], [2.0, -8.15, 18.09], [1.99, -10.72, 19.41], [4.01, -11.8, 20.16], [-7.98, -6.3, 20.26], [1.99, -8.6, 20.5], [3.96, -9.68, 21.29], [4.06, -12.35, 22.45], [2.04, -13.41, 23.07], [-0.02, -15.59, 23.82], [3.92, -10.27, 23.7], [2.1, -11.58, 24.36], [-3.99, -12.38, 7.02], [3.99, -5.63, 7.59], [-5.99, -8.03, 7.54], [-3.99, -10.32, 7.99], [3.99, -3.52, 8.78], [3.99, -6.14, 9.97], [5.98, -7.21, 10.75], [-3.99, -9.52, 10.92], [3.99, -4.02, 11.1], [5.99, -5.1, 11.89], [5.99, -7.7, 13.18], [-3.99, -8.75, 13.94], [3.99, -3.25, 14.08], [5.99, -5.58, 14.22], [3.99, -6.63, 14.99], [-3.99, -9.23, 16.28], [-5.99, -10.28, 17.04], [5.99, -4.78, 17.18], [3.99, -7.1, 17.32], [-5.99, -8.15, 18.09], [-5.99, -10.73, 19.45], [-3.96, -11.8, 20.23], [3.98, -6.26, 20.39], [-5.97, -8.62, 20.52], [-3.97, -9.69, 21.3], [-3.91, -12.28, 22.64], [4.01, -5.47, 23.32], [1.98, -7.68, 23.68], [-3.91, -10.15, 23.74], [4.07, -3.53, 24.57], [-0.0, -12.38, 7.02], [-2.0, -13.46, 7.59], [-2.0, -8.03, 7.54], [-0.0, -10.32, 7.99], [-2.0, -11.34, 8.78], [-2.0, -13.97, 9.97], [-0.0, -15.04, 10.75], [-0.0, -9.52, 10.92], [-2.0, -11.85, 11.1], [0.0, -12.93, 11.89], [-0.0, -15.53, 13.18], [0.0, -8.75, 13.94], [-2.0, -11.08, 14.08], [-0.0, -13.4, 14.22], [7.98, -6.63, 14.99], [-0.0, -9.23, 16.28], [-2.0, -10.28, 17.04], [0.0, -12.6, 17.18], [7.98, -7.1, 17.32], [-2.0, -8.15, 18.09], [-1.99, -10.72, 19.44], [-0.02, -11.8, 20.2], [7.98, -6.3, 20.44], [-1.97, -8.61, 20.55], [0.06, -9.69, 21.31], [-0.02, -12.31, 22.56], [-1.97, -13.28, 23.62], [5.84, -7.85, 23.58], [0.18, -10.23, 23.72], [-1.85, -11.04, 24.5], [-0.34, -9.88, 43.38], [-6.72, -5.43, 43.11], [-4.19, -11.95, 42.87], [-8.82, -7.48, 42.92], [6.0, -8.15, 42.71], [1.0, -11.85, 42.54], [-2.71, -10.06, 42.47], [0.26, -0.88, 42.38], [-5.61, -4.6, 42.23], [7.18, -6.26, 42.11], [-6.53, -7.64, 42.13], [-1.23, -12.13, 41.81], [3.51, -11.24, 41.55], [8.89, -8.18, 41.57], [1.3, -9.62, 41.46], [-5.08, -5.82, 41.21], [1.11, -12.46, 40.3], [-5.34, -8.83, 40.03], [-2.86, -10.13, 40.02], [-7.39, -6.95, 39.98], [7.41, -6.24, 39.81], [2.57, -10.35, 39.55], [-1.2, -12.05, 39.41], [1.76, -13.59, 39.28], [-4.22, -9.69, 39.18], [8.74, -8.17, 39.05], [-4.98, -6.51, 38.93], [0.11, -10.14, 38.67], [5.03, -10.96, 38.51], [0.46, -14.16, 38.45], [2.8, -12.67, 38.39], [6.32, -8.54, 38.13], [2.73, -9.75, 37.22], [6.27, -5.62, 36.97], [-1.38, -11.95, 36.9], [-6.02, -7.26, 36.85], [8.91, -8.13, 36.67], [4.01, -11.81, 36.42], [0.33, -10.12, 36.3], [-6.71, -8.56, 36.19], [-2.68, -12.52, 36.07], [0.3, -14.05, 35.95], [6.54, -7.88, 35.81], [1.65, -12.04, 35.57], [-3.57, -11.37, 35.39], [-8.09, -8.19, 35.36], [4.4, -9.35, 35.28], [-2.0, -13.62, 35.04], [-5.87, -4.67, 34.1], [7.68, -8.94, 33.86], [0.21, -10.1, 33.78], [-4.31, -6.94, 33.74], [0.46, -14.07, 33.57], [5.54, -10.41, 33.32], [1.82, -12.06, 33.18], [-5.19, -5.77, 33.07], [-1.16, -9.73, 32.95], [-8.2, -8.17, 32.84], [8.06, -6.48, 32.72], [3.17, -10.16, 32.47], [-1.85, -11.03, 32.29], [-6.5, -6.33, 32.24], [5.82, -4.85, 32.17], [-0.63, -0.72, 31.92], [-4.22, -9.75, 31.01], [-0.79, -13.34, 30.68], [1.68, -12.11, 30.64], [7.08, -7.38, 30.66], [-7.98, -8.11, 30.45], [-2.88, -11.76, 30.17], [3.26, -10.11, 30.02], [6.29, -8.61, 29.98], [0.32, -12.49, 29.79], [-6.72, -6.18, 29.77], [9.42, -7.91, 29.58], [-5.15, -4.17, 29.28], [-0.44, -11.21, 29.15], [-5.0, -8.01, 29.22], [-2.61, -9.44, 29.07], [0.87, -13.71, 28.79], [-2.76, -12.13, 27.76], [0.71, -0.99, 27.72], [2.53, -11.19, 27.82], [7.98, -6.94, 27.77], [-6.52, -6.12, 27.29], [-1.62, -10.16, 26.87], [-5.18, -4.2, 26.96], [-2.19, -13.41, 26.91], [2.25, -9.85, 26.95], [-5.16, -8.05, 26.71], [1.19, -14.27, 26.56], [-3.88, -9.9, 26.22], [0.81, -9.7, 26.14], [6.54, -5.86, 25.87], [-0.83, -13.02, 26.13], [-7.5, -8.47, 25.92], [-0.34, -2.05, 43.38], [3.26, -5.43, 43.11], [-4.19, -4.13, 42.87], [1.16, -7.48, 42.92], [-3.98, -8.15, 42.71], [1.0, -4.02, 42.54], [-2.71, -2.24, 42.47], [0.26, -8.71, 42.38], [4.36, -4.6, 42.23], [-2.8, -6.26, 42.11], [3.44, -7.64, 42.13], [-1.23, -4.3, 41.81], [3.51, -3.41, 41.55], [-1.08, -8.18, 41.57], [1.3, -1.79, 41.46], [4.9, -5.82, 41.21], [1.11, -4.64, 40.3], [4.63, -8.83, 40.03], [-2.86, -2.3, 40.02], [2.59, -6.95, 39.98], [-2.56, -6.24, 39.81], [2.57, -2.53, 39.55], [-1.2, -4.22, 39.41], [1.76, -5.76, 39.28], [5.75, -9.69, 39.18], [-1.24, -8.17, 39.05], [5.0, -6.51, 38.93], [0.11, -2.31, 38.67], [-4.95, -10.96, 38.51], [0.46, -6.33, 38.45], [2.8, -4.85, 38.39], [-3.65, -8.54, 38.13], [-7.24, -9.75, 37.22], [-3.7, -5.62, 36.97], [-1.38, -4.12, 36.9], [3.95, -7.26, 36.85], [-1.07, -8.13, 36.67], [4.01, -3.98, 36.42], [0.33, -2.29, 36.3], [3.27, -8.56, 36.19], [-2.68, -4.7, 36.07], [0.3, -6.23, 35.95], [-3.44, -7.88, 35.81], [1.65, -4.22, 35.57], [-3.57, -3.54, 35.39], [1.89, -8.19, 35.36], [-5.58, -9.35, 35.28], [-2.0, -5.79, 35.04], [4.1, -4.67, 34.1], [-2.3, -8.94, 33.86], [0.21, -2.27, 33.78], [5.67, -6.94, 33.74], [0.46, -6.24, 33.57], [-4.43, -10.41, 33.32], [1.82, -4.24, 33.18], [4.78, -5.77, 33.07], [-1.16, -1.9, 32.95], [1.77, -8.17, 32.84], [-1.91, -6.48, 32.72], [-6.8, -10.16, 32.47], [-1.85, -3.2, 32.29], [3.48, -6.33, 32.24], [-4.16, -4.85, 32.17], [-0.63, -8.54, 31.92], [5.75, -9.75, 31.01], [-0.68, -5.62, 30.74], [1.77, -4.33, 30.63], [-2.82, -7.36, 30.63], [1.89, -8.13, 30.56], [-2.87, -3.94, 30.13], [-6.58, -10.16, 30.17], [-3.66, -8.56, 29.98], [0.39, -4.76, 29.85], [3.32, -6.29, 29.63], [-0.41, -7.94, 29.66], [4.66, -4.28, 29.32], [-0.38, -3.47, 29.26], [4.97, -8.14, 29.11], [7.32, -9.44, 29.0], [0.91, -5.88, 28.75], [-2.52, -4.83, 27.8], [2.09, -8.57, 28.0], [-6.62, -9.89, 27.82], [-1.45, -7.43, 27.44], [3.41, -6.02, 27.13], [-0.85, -3.13, 26.89], [4.74, -4.09, 26.92], [-2.12, -6.08, 26.78], [1.98, -1.74, 27.01], [5.99, -8.18, 26.72], [1.35, -6.83, 26.58], [7.47, -9.65, 26.04], [1.51, -3.12, 26.34], [-3.58, -6.31, 26.03], [-0.88, -5.46, 25.86], [3.72, -9.68, 26.16]], "relaxed_positions_A": [[-2.0, -4.56, 7.02], [-4.0, -5.63, 7.59], [5.98, -8.03, 7.54], [-2.0, -2.49, 7.99], [-3.99, -3.52, 8.78], [-3.99, -6.14, 9.97], [-2.0, -7.21, 10.75], [-2.0, -1.69, 10.92], [-3.99, -4.02, 11.1], [-2.0, -5.1, 11.89], [-2.0, -7.7, 13.18], [7.98, -8.75, 13.94], [-3.99, -3.25, 14.08], [-2.0, -5.58, 14.22], [-3.99, -6.63, 14.99], [7.98, -9.23, 16.28], [5.99, -10.28, 17.04], [-2.0, -4.78, 17.18], [-3.99, -7.1, 17.32], [5.99, -8.15, 18.09], [5.99, -10.73, 19.36], [-2.02, -3.96, 20.12], [-3.97, -6.33, 20.27], [5.97, -8.61, 20.43], [-2.03, -1.83, 21.19], [-2.14, -4.46, 22.43], [-3.97, -5.62, 23.26], [-5.91, -7.83, 23.4], [-2.23, -2.35, 23.54], [-4.25, -3.64, 24.42], [1.99, -4.56, 7.02], [-0.01, -5.63, 7.59], [-0.0, -0.2, 7.54], [1.99, -2.49, 7.99], [-0.0, -3.52, 8.78], [-0.0, -6.14, 9.97], [1.99, -7.21, 10.75], [1.99, -1.69, 10.92], [-0.0, -4.02, 11.1], [2.0, -5.1, 11.89], [2.0, -7.7, 13.18], [-7.98, -8.75, 13.94], [0.0, -3.25, 14.08], [2.0, -5.58, 14.22], [0.0, -6.63, 14.99], [-7.98, -9.23, 16.28], [0.0, -2.45, 17.04], [2.0, -4.78, 17.18], [0.0, -7.1, 17.32], [0.0, -0.32, 18.09], [-0.01, -2.9, 19.4], [1.98, -3.93, 20.19], [-0.0, -6.27, 20.32], [-0.02, -0.81, 20.47], [1.98, -1.83, 21.27], [1.97, -4.44, 22.54], [-0.16, -5.37, 23.23], [-1.89, -7.9, 23.48], [1.96, -2.37, 23.71], [-0.21, -3.21, 24.08], [3.99, -12.38, 7.02], [1.99, -13.46, 7.59], [1.99, -8.03, 7.54], [3.99, -10.32, 7.99], [1.99, -11.34, 8.78], [1.99, -13.97, 9.97], [-5.99, -7.21, 10.75], [3.99, -9.52, 10.92], [1.99, -11.85, 11.1], [-5.99, -5.1, 11.89], [-5.99, -7.7, 13.18], [3.99, -8.75, 13.94], [2.0, -11.08, 14.08], [-5.99, -5.58, 14.22], [-7.98, -6.63, 14.99], [3.99, -9.23, 16.28], [2.0, -10.28, 17.04], [-5.99, -4.78, 17.18], [-7.98, -7.1, 17.32], [2.0, -8.15, 18.09], [1.99, -10.75, 19.36], [4.01, -11.79, 20.09], [-7.99, -6.3, 20.18], [1.99, -8.63, 20.42], [3.96, -9.68, 21.18], [4.05, -12.37, 22.32], [2.03, -13.4, 22.91], [-0.01, -15.57, 23.64], [3.93, -10.3, 23.53], [2.08, -11.53, 24.14], [-3.99, -12.38, 7.02], [3.99, -5.63, 7.59], [-5.99, -8.03, 7.54], [-3.99, -10.32, 7.99], [3.99, -3.52, 8.78], [3.99, -6.14, 9.97], [5.98, -7.21, 10.75], [-3.99, -9.52, 10.92], [3.99, -4.02, 11.1], [5.99, -5.1, 11.89], [5.99, -7.7, 13.18], [-3.99, -8.75, 13.94], [3.99, -3.25, 14.08], [5.99, -5.58, 14.22], [3.99, -6.63, 14.99], [-3.99, -9.23, 16.28], [-5.99, -10.28, 17.04], [5.99, -4.78, 17.18], [3.99, -7.1, 17.32], [-5.99, -8.15, 18.09], [-5.99, -10.75, 19.4], [-3.96, -11.8, 20.16], [3.98, -6.26, 20.29], [-5.97, -8.65, 20.44], [-3.98, -9.69, 21.2], [-3.92, -12.29, 22.5], [4.01, -5.48, 23.14], [1.99, -7.69, 23.51], [-3.92, -10.19, 23.58], [4.06, -3.53, 24.38], [-0.0, -12.38, 7.02], [-2.0, -13.46, 7.59], [-2.0, -8.03, 7.54], [-0.0, -10.32, 7.99], [-2.0, -11.34, 8.78], [-2.0, -13.97, 9.97], [-0.0, -15.04, 10.75], [-0.0, -9.52, 10.92], [-2.0, -11.85, 11.1], [0.0, -12.93, 11.89], [0.0, -15.53, 13.18], [0.0, -8.75, 13.94], [-2.0, -11.08, 14.08], [0.0, -13.4, 14.22], [7.98, -6.63, 14.99], [0.0, -9.23, 16.28], [-2.0, -10.28, 17.04], [0.0, -12.6, 17.18], [7.98, -7.1, 17.32], [-2.0, -8.15, 18.09], [-1.99, -10.74, 19.39], [-0.03, -11.79, 20.13], [7.98, -6.31, 20.36], [-1.98, -8.63, 20.48], [0.06, -9.68, 21.21], [-0.02, -12.32, 22.42], [-1.97, -13.27, 23.47], [5.85, -7.88, 23.42], [0.17, -10.25, 23.55], [-1.87, -11.05, 24.32], [-0.33, -9.89, 43.2], [-6.71, -5.45, 42.93], [-4.17, -11.97, 42.69], [-8.81, -7.5, 42.73], [6.01, -8.17, 42.53], [1.01, -11.86, 42.35], [-2.7, -10.08, 42.29], [0.27, -0.9, 42.2], [-5.6, -4.62, 42.05], [7.19, -6.27, 41.93], [-6.52, -7.66, 41.94], [-1.22, -12.14, 41.63], [3.52, -11.26, 41.37], [8.91, -8.2, 41.38], [1.31, -9.64, 41.28], [-5.06, -5.84, 41.03], [1.12, -12.48, 40.12], [-5.33, -8.85, 39.85], [-2.85, -10.15, 39.84], [-7.38, -6.97, 39.79], [7.43, -6.26, 39.63], [2.58, -10.37, 39.36], [-1.19, -12.07, 39.22], [1.77, -13.61, 39.09], [-4.21, -9.71, 39.0], [8.75, -8.19, 38.87], [-4.96, -6.52, 38.74], [0.12, -10.16, 38.48], [5.04, -10.98, 38.33], [0.47, -14.17, 38.27], [2.81, -12.69, 38.2], [6.34, -8.56, 37.95], [2.74, -9.76, 37.04], [6.29, -5.64, 36.79], [-1.37, -11.97, 36.71], [-6.01, -7.28, 36.67], [8.92, -8.15, 36.49], [4.03, -11.82, 36.24], [0.35, -10.14, 36.12], [-6.7, -8.58, 36.01], [-2.67, -12.54, 35.89], [0.31, -14.07, 35.77], [6.55, -7.9, 35.63], [1.67, -12.06, 35.39], [-3.56, -11.38, 35.21], [-8.07, -8.21, 35.18], [4.41, -9.37, 35.1], [-1.98, -13.64, 34.85], [-5.86, -4.69, 33.92], [7.69, -8.96, 33.67], [0.23, -10.12, 33.59], [-4.3, -6.95, 33.56], [0.47, -14.09, 33.39], [5.55, -10.42, 33.14], [1.83, -12.08, 33.0], [-5.18, -5.79, 32.89], [-1.15, -9.75, 32.76], [-8.19, -8.19, 32.65], [8.08, -6.49, 32.53], [3.19, -10.18, 32.29], [-1.84, -11.05, 32.1], [-6.48, -6.35, 32.05], [5.83, -4.86, 31.99], [-0.62, -0.73, 31.74], [-4.21, -9.76, 30.82], [-0.8, -13.34, 30.49], [1.69, -12.12, 30.46], [7.08, -7.38, 30.47], [-7.96, -8.14, 30.28], [-2.86, -11.77, 29.98], [3.27, -10.13, 29.82], [6.31, -8.62, 29.8], [0.32, -12.49, 29.6], [-6.72, -6.2, 29.58], [9.42, -7.94, 29.41], [-5.13, -4.2, 29.08], [-0.42, -11.21, 28.96], [-4.99, -8.02, 29.03], [-2.6, -9.46, 28.89], [0.87, -13.73, 28.61], [-2.75, -12.16, 27.57], [0.72, -1.07, 27.55], [2.54, -11.2, 27.65], [8.03, -6.95, 27.56], [-6.53, -6.14, 27.08], [-1.63, -10.18, 26.68], [-5.17, -4.22, 26.75], [-2.17, -13.42, 26.71], [2.26, -9.88, 26.76], [-5.18, -8.07, 26.5], [1.14, -14.35, 26.39], [-3.89, -9.91, 26.02], [0.82, -9.72, 25.95], [6.57, -5.87, 25.65], [-0.81, -13.02, 25.91], [-7.53, -8.54, 25.72], [-0.33, -2.06, 43.2], [3.27, -5.45, 42.93], [-4.17, -4.14, 42.69], [1.17, -7.5, 42.73], [-3.97, -8.17, 42.53], [1.01, -4.03, 42.35], [-2.7, -2.25, 42.29], [0.27, -8.73, 42.2], [4.37, -4.62, 42.05], [-2.78, -6.27, 41.93], [3.45, -7.66, 41.94], [-1.22, -4.32, 41.63], [3.52, -3.43, 41.37], [-1.07, -8.2, 41.38], [1.31, -1.81, 41.28], [4.91, -5.84, 41.03], [1.12, -4.65, 40.12], [4.65, -8.85, 39.85], [-2.85, -2.32, 39.84], [2.6, -6.97, 39.79], [-2.55, -6.26, 39.63], [2.58, -2.54, 39.36], [-1.19, -4.24, 39.22], [1.77, -5.78, 39.09], [5.77, -9.71, 39.0], [-1.23, -8.19, 38.87], [5.01, -6.52, 38.74], [0.12, -2.33, 38.48], [-4.93, -10.98, 38.33], [0.47, -6.35, 38.27], [2.81, -4.86, 38.2], [-3.64, -8.56, 37.95], [-7.23, -9.76, 37.04], [-3.69, -5.64, 36.79], [-1.37, -4.14, 36.71], [3.97, -7.28, 36.67], [-1.06, -8.15, 36.49], [4.03, -4.0, 36.24], [0.35, -2.31, 36.12], [3.28, -8.58, 36.01], [-2.67, -4.71, 35.89], [0.31, -6.24, 35.77], [-3.42, -7.9, 35.63], [1.67, -4.23, 35.39], [-3.56, -3.55, 35.21], [1.9, -8.21, 35.18], [-5.57, -9.37, 35.1], [-1.98, -5.81, 34.85], [4.12, -4.69, 33.92], [-2.28, -8.96, 33.67], [0.23, -2.29, 33.59], [5.68, -6.95, 33.56], [0.47, -6.26, 33.39], [-4.42, -10.42, 33.14], [1.83, -4.25, 33.0], [4.8, -5.79, 32.89], [-1.15, -1.92, 32.76], [1.79, -8.19, 32.65], [-1.9, -6.49, 32.53], [-6.79, -10.18, 32.29], [-1.84, -3.22, 32.1], [3.49, -6.35, 32.05], [-4.15, -4.86, 31.99], [-0.62, -8.56, 31.74], [5.77, -9.76, 30.82], [-0.68, -5.64, 30.56], [1.77, -4.34, 30.46], [-2.81, -7.37, 30.44], [1.9, -8.15, 30.37], [-2.86, -3.96, 29.94], [-6.56, -10.19, 29.99], [-3.65, -8.58, 29.8], [0.4, -4.77, 29.67], [3.33, -6.32, 29.43], [-0.42, -7.95, 29.48], [4.67, -4.31, 29.13], [-0.38, -3.49, 29.09], [4.98, -8.17, 28.91], [7.36, -9.45, 28.83], [0.91, -5.89, 28.56], [-2.48, -4.88, 27.61], [2.12, -8.59, 27.8], [-6.6, -9.93, 27.63], [-1.45, -7.47, 27.22], [3.44, -6.05, 26.93], [-0.84, -3.17, 26.71], [4.75, -4.1, 26.73], [-2.11, -6.12, 26.56], [1.99, -1.81, 26.82], [6.01, -8.19, 26.52], [1.37, -6.86, 26.4], [7.45, -9.71, 25.86], [1.53, -3.2, 26.16], [-3.58, -6.31, 25.82], [-0.87, -5.5, 25.64], [3.73, -9.73, 25.95]], "largest_force_eV_per_A": 0.067}, "notes_on_the_results": {"warnings": ["The joined cell has rearranged, moving an atom of O in La₂SiO₅ by 1.8 Å, and another search could end elsewhere.", "In the joined cell, through much of the slab of La₂SiO₅, some distances between neighbours have changed by about 0.6 Å beyond any strain, so it may no longer have the structure that is named."]}, "run_times": ["structure search with the learned potential PET-MAD and D3 (342 atoms): 889 s on 16 vCPUs (Intel Xeon).", "r²SCAN+rVV10 potentials and edges of a bulk crystal in our DFT code, 2 runs (5 to 32 atoms): 5 to 19 s each on 16 vCPUs (AMD EPYC, Intel Xeon).", "HSE06 band edges of a bulk crystal in our DFT code (5 atoms): 28 s on 16 vCPUs (AMD EPYC).", "HSE06 band edges of a bulk crystal in our DFT code (32 atoms): 12 s on 60 vCPUs (AMD EPYC).", "r²SCAN+rVV10 relaxation of a slab in our DFT code, 3 runs (150 to 342 atoms): 324 to 3,457 s each on 16 vCPUs (AMD EPYC).", "r²SCAN+rVV10 single point of a slab in our DFT code, 3 runs (150 to 342 atoms): 65 to 703 s each on 16 vCPUs (AMD EPYC)."]}